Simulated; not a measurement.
{"property": "how strain changes a point defect's energies", "host": "β-Ga2O3", "formula": "Ga2O3", "defect": "F on a site of O paired with Zn on a site of Ga", "symbol": "F_O–Zn_Ga", "method": "Plane-wave PAW DFT, in a supercell of 170 sites with one k-point away from Γ, Gaussian smearing of 0.01 eV and no symmetry, at 0 K and without vibrations, dispersion or spin–orbit coupling. Each charge starts from its own lowest site, structure and spin, which a search of many sites, rebonded shapes and random moves had found in r²SCAN and HSE06, without strain and with an older build. HSE06 relaxed the atoms to 0.005 eV/Å without strain, and to 0.01 at each strain of the series. DD-r²SCAN, r²SCAN and HSEsol each moved the atoms again, without strain. Each method has its own lattice and elastic constants, and its cutoff's middle is 510 eV in HSE06, 570 eV in DD-r²SCAN, 570 eV in r²SCAN and 570 eV in HSEsol. DD-r²SCAN is a dielectric-dependent global hybrid on r²SCAN, whose 26.5% of exact exchange is the inverse of r²SCAN's optical permittivity. G₀W₀ gives only the slope of the host's gap, on r²SCAN's orbitals and lattice and among 4×2×2 k-points, and warned that its gap or screening isn't converged. Each relaxed cell was searched for lower electronic states, with an open shell's net spin held. A strained one starts from the unstrained structure and magnetic order, so another form may come lower under strain. Dipoles come from the stress less the perfect supercell's, averaged over the defect's own symmetry. Charged formation energies have Kumagai and Oba's correction, with r²SCAN's static permittivity and its slope in the strain. Their dipoles take the band edge's own slope, in place of the program's estimated offset.", "known_error": "Against measurements, and as a share of their mean size, HSE06 missed the volumes of 12 dopants in Si, Ge, GaAs and diamond by 20% on average, the pressure shifts of 16 levels in Si, Ge, GaAs and InP by 19%, and the traceless dipoles of 6 defects in Si and diamond by 26%, with every clear sign right. Most of those levels' shifts are largely the band's own. No other host was checked, and so no oxide or nitride.", "definitions": "Strain and stress are positive in tension. The conventional cell's a lies along x and its b in the plane of x and y, and tensors are listed as xx, yy, zz, yz, xz and xy. The elastic dipole is minus the formation energy's slope in the strain, with the atoms' chemical potentials fixed. The relaxation volume is that energy's slope in the pressure, where 1 Å³ is 6.24 meV/GPa. It's the crystal's change of volume at a fixed number of sites. An atom's listed neighbours are only its nearest, and may leave out bonds that are over about a tenth longer. A charged defect's values depend on where its electrons go, and have the Fermi level tied to the valence band's top unless they name the conduction band. Where a strain splits either edge, dipoles and slopes take its mean, while the series takes the highest valence state and the lowest conduction one. Under biaxial strain the crystal is a film on the named plane with a free face, and under uniaxial stress a bar along the named direction with free sides, both by linear elasticity. The values hold only for the printed form and its copies under the host's symmetry. Any form on an unlike site or along an unlike bond wasn't strained, though it can lie close in energy and have slopes of the other sign.", "notes": ["All the methods share a supercell and k-point that needn't have the host's symmetry. Where an unpaired electron has nearly equal orbitals to choose from, that can pick one or turn the dipole.", "r²SCAN has no value for the charge +1, since its spin was shared out differently."], "host_crystal": {"space_group": "C2/m", "a_b_c_Å": {"HSE06": [12.279, 3.042, 5.808], "DD-r²SCAN": [12.163, 3.017, 5.77], "r²SCAN": [12.256, 3.04, 5.809], "HSEsol": [12.166, 3.019, 5.764]}, "β_in_HSE06_degrees": 103.8, "volume_per_atom_Å3": {"HSE06": 10.53, "DD-r²SCAN": 10.28, "r²SCAN": 10.51, "HSEsol": 10.28}, "bulk_modulus_GPa": {"HSE06": 181, "DD-r²SCAN": 197, "r²SCAN": 181, "HSEsol": 190}, "elastic_constants_in_HSE06_GPa": {"C11": 246, "C12": 127, "C13": 135, "C15": -19, "C22": 357, "C23": 81, "C25": 14, "C33": 358, "C35": 8, "C44": 52, "C46": 18, "C55": 76, "C66": 99}, "band_gap_eV": {"HSE06": 4.19, "DD-r²SCAN": 5.74, "r²SCAN": 3.02, "HSEsol": 4.31}, "gap_under_pressure_meV_per_GPa": {"HSE06": 46.3, "DD-r²SCAN": 44.7, "r²SCAN": 45.0, "HSEsol": 44.4, "G₀W₀": 53.8}, "dipole_to_add_per_unit_charge_for_the_conduction_band_in_HSE06_eV": [8.4, 7.8, 9.0, 0.0, -0.6, 0.0]}, "states": [{"charge": 1, "net_spin_μB": 1, "structure_in_HSE06": {"point_group_within_0.04_Å": "1", "in_words": "One Zn has 3 O at 1.86 to 1.96 Å and 1 F at 2.03 Å, and lies 0.21 Å from a site of Ga, which in the perfect crystal has 4 neighbours at a mean 1.84 Å. One F has 1 Zn at 2.03 Å and 2 Ga at 2.07 to 2.10 Å, and lies on a site of O, which in the perfect crystal has 3 neighbours at a mean 1.91 Å. The largest moments, in μB, are 0.65 on O and 0.25 on O.", "nearest_atoms_Å": ["Zn -0.23 -0.04 -0.99", "F 0.22 0.04 0.99", "O -1.29 -1.57 -1.05", "O 1.22 0.03 -2.18", "O -1.22 1.63 -1.25", "Ga -0.14 1.63 2.27", "Ga -0.15 -1.59 2.25", "O -0.69 1.55 -3.58"]}, "Bader_charges_and_volumes_in_HSE06": "Zn +1.38 e and 10.0 Å³; F -0.80 e and 12.2 Å³; the perfect host's Ga +2.01 e and 7.7 Å³; the perfect host's O -1.34 e and 12.4 Å³", "elastic_dipole_eV": {"HSE06": [6.9, 6.8, 2.1, -0.6, 0.6, 0.3], "DD-r²SCAN": [6.4, 6.6, 3.2, -0.3, 0.7, 0.3], "HSEsol": [7.1, 6.6, 1.6, -0.7, 0.7, 0.2]}, "relaxation_volume_Å3": {"HSE06": 4.9, "DD-r²SCAN": 4.6, "HSEsol": 4.6}, "relaxation_volume_with_the_Fermi_level_at_the_conduction_band_Å3": {"HSE06": 12.3, "DD-r²SCAN": 11.7, "HSEsol": 11.8}, "slopes_of_the_formation_energy": {"meV_per_%_of_biaxial_strain": {"(0 0 1)": {"HSE06": -125, "DD-r²SCAN": -111, "HSEsol": -127}}, "meV_per_%_of_strain_under_uniaxial_stress": {"[1 0 0]": {"HSE06": -44, "DD-r²SCAN": -37, "HSEsol": -49}}}}, {"charge": 0, "net_spin_μB": 0, "structure_in_HSE06": {"point_group_within_0.1_Å": "m", "in_words": "One Zn has 3 O at 1.87 to 1.90 Å and 1 F at 2.10 Å, and lies 0.25 Å from a site of Ga, which in the perfect crystal has 4 neighbours at a mean 1.84 Å. One F has 2 Ga at 2.06 Å and 1 Zn at 2.10 Å, and lies on a site of O, which in the perfect crystal has 3 neighbours at a mean 1.91 Å.", "nearest_atoms_Å": ["Zn -0.27 0.00 -1.02", "F 0.26 0.00 1.02", "O -1.25 1.60 -1.05", "O -1.25 -1.60 -1.05", "O 1.23 0.00 -2.18", "Ga -0.10 1.60 2.25", "Ga -0.10 -1.60 2.25"]}, "Bader_charges_and_volumes_in_HSE06": "Zn +1.36 e and 10.0 Å³; F -0.81 e and 12.2 Å³", "elastic_dipole_eV": {"HSE06": [2.7, 4.5, 3.8, 0.0, -0.5, 0.0], "DD-r²SCAN": [2.8, 4.4, 3.6, 0.0, -0.5, 0.0], "r²SCAN": [2.5, 4.1, 3.2, 0.0, -0.4, 0.0], "HSEsol": [2.7, 4.2, 3.4, 0.0, -0.4, 0.0]}, "relaxation_volume_Å3": {"HSE06": 3.1, "DD-r²SCAN": 2.8, "r²SCAN": 2.8, "HSEsol": 2.8}, "slopes_of_the_formation_energy": {"meV_per_%_of_biaxial_strain": {"(0 0 1)": {"HSE06": -48, "DD-r²SCAN": -49, "r²SCAN": -45, "HSEsol": -47}}, "meV_per_%_of_strain_under_uniaxial_stress": {"[1 0 0]": {"HSE06": 0, "DD-r²SCAN": -2, "r²SCAN": -1, "HSEsol": -2}}}}], "levels": [{"transition": "(+1/0)", "above_the_valence_band_eV": {"HSE06": 0.56, "DD-r²SCAN": 1.24, "HSEsol": 0.5}, "growth_of_its_distance_from_the_valence_band_meV_per_GPa": {"HSE06": -11, "DD-r²SCAN": -11, "HSEsol": -12}, "growth_of_its_distance_from_the_conduction_band_meV_per_GPa": {"HSE06": 58, "DD-r²SCAN": 56, "HSEsol": 56}}], "agreement_of_the_methods": "Each of the defect's volumes and slopes has 3 to 4 methods. Of the 8 that aren't close to zero, they agree on every sign, and their range is a median 7% of the largest size. They agree on the order of the charges' volumes.", "series_in_HSE06": {"hydrostatic_pressure": {"volume_change_%": [-1.5, 0.0, 1.5], "pressure_GPa": [2.8, 0.0, -2.63], "band_gap_eV": [4.316, 4.19, 4.065], "charge_+1": {"change_in_formation_energy_meV": [83, 0, -84], "the_same_at_the_conduction_band_meV": [209, 0, -209], "mean_distance_from_Zn_to_its_3_nearest_O_Å": [1.891, 1.899, 1.907], "mean_distance_from_F_to_its_1_nearest_Zn_Å": [2.012, 2.026, 2.042]}, "charge_0": {"change_in_formation_energy_meV": [52, 0, -53], "mean_distance_from_Zn_to_its_3_nearest_O_Å": [1.876, 1.884, 1.892], "mean_distance_from_F_to_its_2_nearest_Ga_Å": [2.049, 2.057, 2.065]}, "(+1/0)_above_the_valence_band_eV": [0.526, 0.557, 0.588]}, "biaxial_strain_on_(0 0 1)": {"strain_%": [-2.0, -1.0, 0.0, 1.0, 2.0], "stress_GPa": [-7.17, -3.62, 0.0, 3.62, 7.17], "volume_change_per_unit_strain": 1.39, "band_gap_eV": [4.386, 4.293, 4.19, 4.038, 3.861], "rise_of_the_valence_top_beyond_its_mean_slope_meV": [-2, -1, 0, 41, 98], "charge_+1": {"change_in_formation_energy_meV": [214, 118, 0, -89, -171], "the_same_at_the_conduction_band_meV": [410, 221, 0, -241, -500], "mean_distance_from_Zn_to_its_3_nearest_O_Å": [1.884, 1.891, 1.899, 1.909, 1.921], "mean_distance_from_F_to_its_1_nearest_Zn_Å": [2.008, 2.018, 2.026, 2.032, 2.032]}, "charge_0": {"change_in_formation_energy_meV": [91, 47, 0, -49, -101], "mean_distance_from_Zn_to_its_3_nearest_O_Å": [1.865, 1.874, 1.884, 1.895, 1.907], "mean_distance_from_F_to_its_2_nearest_Ga_Å": [2.041, 2.049, 2.057, 2.066, 2.078]}, "(+1/0)_above_the_valence_band_eV": [0.434, 0.486, 0.557, 0.597, 0.627]}, "uniaxial_stress_along_[1 0 0]": {"strain_%": [-1.0, 0.0, 1.0], "stress_GPa": [-1.6, 0.0, 1.59], "volume_change_per_unit_strain": 0.39, "band_gap_eV": [4.221, 4.19, 4.157], "charge_+1": {"change_in_formation_energy_meV": [42, 0, -43], "the_same_at_the_conduction_band_meV": [73, 0, -76], "mean_distance_from_Zn_to_its_3_nearest_O_Å": [1.899, 1.899, 1.9], "mean_distance_from_F_to_its_1_nearest_Zn_Å": [2.019, 2.026, 2.034]}, "charge_0": {"change_in_formation_energy_meV": [0, 0, 0], "mean_distance_from_Zn_to_its_3_nearest_O_Å": [1.882, 1.884, 1.886], "mean_distance_from_F_to_its_2_nearest_Ga_Å": [2.062, 2.057, 2.052]}, "(+1/0)_above_the_valence_band_eV": [0.514, 0.557, 0.6]}}, "run_times": ["HSE06 relaxation and search for lower states of the perfect supercell, in the DFT code (170 atoms): 29 s on one H200.", "HSE06 relaxation and search for lower states, in the DFT code, 2 runs (170 atoms): 32 to 37 s each on one H100.", "HSE06 relaxations and searches for lower states under strain of the perfect supercell, in the DFT code, 2 runs (170 atoms): 53 to 57 s each on one H200.", "HSE06 relaxations and searches for lower states under strain of the perfect supercell, in the DFT code (170 atoms): 91 s on one H100.", "HSE06 relaxations and searches for lower states under strain, in the DFT code, 2 runs (170 atoms): 186 to 249 s each on one H100.", "DD-r²SCAN relaxation and search for lower states of the perfect supercell, in the DFT code (170 atoms): 42 s on one H200.", "DD-r²SCAN relaxation and search for lower states, in the DFT code, 2 runs (170 atoms): 41 to 57 s each on one H100.", "r²SCAN relaxation and search for lower states of the perfect supercell, in the DFT code (170 atoms): 139 s on 8 vCPUs (AMD EPYC).", "r²SCAN relaxation and search for lower states, in the DFT code, 2 runs (170 atoms): 153 to 852 s each on 8 vCPUs (AMD EPYC 9755, Intel Xeon).", "HSEsol relaxation and search for lower states of the perfect supercell, in the DFT code (170 atoms): 41 s on one H100.", "HSEsol relaxation and search for lower states, in the DFT code, 2 runs (170 atoms): 53 to 55 s each on one H100."]}